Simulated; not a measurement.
{"material": "Im-3m Mo(111) on R-3m Bi₂Te₂Se(0001)", "family": "metals on semiconductors and insulators", "design": {"substrate": "Bi2Te2Se", "film": "Mo", "fit": 1}, "method": "One abrupt interface between two stoichiometric slabs in vacuum, at 0 K, with the film strained to the substrate. Indices are on the axes of each space group's standard setting. Each crystal was relaxed beforehand in r²SCAN+rVV10 in VASP. The learned potential PET-MAD ranked its faces and endings, and with D3 chose the arrangement, and but for magnetic metals and some other magnets set the film's thinning and inner displacements and each slab's far face, which DFT holds as they are. r²SCAN+rVV10 in our DFT code (PAW, 480 eV, dipole correction) relaxed up to 6 Å on each side of the interface, and the same atoms of each slab alone, for up to three pairs of endings. The values are those of the pair with the highest work of separation less the cost of its two cuts, which is the potential's less what the bare slabs gain in DFT. Band edges are those of the unstrained bulk crystals in HSE06, plus any spin–orbit shift, lined up by the atoms' potentials in each slab's middle, and followed to the interface along any field there. The spin–orbit shifts of Bi₂Te₂Se are HSE06's own, on that build. They're how far the whole zone's edges move, against the mean potential, when the coupling is turned on.", "check_against_measurements": {"summary": "The barriers were compared with published measurements on 249 pairs, whatever face was measured and with a pair's two barriers related by its measured gap, and were 0.45 eV off for electrons and 0.53 for holes (root mean square), with the largest misses on wide gaps. Their differences between two substrates under one metal beat predicting none, though for electrons only narrowly without the gaps of over 5 eV, but those between two metals on one substrate didn't: they were 0.44 eV off against 0.38, though 70% of those measured at 0.2 eV or more had the right sign. The works were compared with those of 62 pairs, mostly from liquid drops on ceramics or glass and then raised by 28% (the median by which the solid metals' calculated surface energies exceed their liquids' measured surface tensions), and were 0.76 J/m² too high on average, most of all on nitrides, SiC and diamond, and their differences were worse than predicting none (1.04 against 0.54 J/m²). The dipole is unchecked. Where two metals' barriers were calculated to differ by 0.65 eV or more, the measured difference was typically a third of that, so a ranking of metals is the calculation's, and may not hold in real contacts. The 25 electron barriers that were calculated at 0.6 eV or less, with 1.5 eV or more for holes, were 0.5 eV too low on average. About a fifth of the library was added after this comparison: most of its magnets, ordered alloys and semimetals, every crystal of over 24 atoms, and those with Pr, Nd or a noble gas. Eleven electron barriers with those metals, seven of them Cr's, were then 0.77 eV off, or 0.43 without Cr on BN, which was 2.2 eV too low. Three more were stopped unfinished.", "properties": {"electron barrier": {"bar": "missed, with an error in a change of substrate of 0.63 eV, against a bar of 0.40 and 1.31 for predicting no change", "least_change_taken_as_resolved": "0.65 eV"}, "hole barrier": {"bar": "missed, with an error in a change of substrate of 0.80 eV, against a bar of 0.40 and 1.71 for predicting no change", "least_change_taken_as_resolved": "0.8 eV"}}, "failed": {"a barrier's change between two metals on one substrate": "an error of 0.44 eV, against a bar of 0.40 and 0.38 for predicting no change", "work of separation": "an error in a change of 1.04 J/m², against a bar of 0.45 and 0.54 for predicting no change"}}, "known_limit": "Against measurements of liquid metals on crystals with a gap, this method's works of separation did worse than predicting no change. They are those of ideal, clean faces, and can be many times the measured ones, above all on diamond, SiC and nitrides. Our DFT code often warns that a k-mesh, which is shifted off Γ, lacks the crystal's symmetry. For 107 bulk crystals with that warning, the HSE06 gaps were within 0.1 eV of VASP's. Its effect on the slabs is untested.", "warnings": ["Nothing tests how far the two crystals would react in time, or whether this interface could be grown. Other faces, endings or oxygen contents can give very different values."], "caution": "Some of these results are doubtful; see the notes after them.", "substrate": {"formula": "Bi2Te2Se", "space_group": "R-3m", "lattice_lengths_A": [4.306, 4.306, 30.945], "face": "(0001)", "cells_in_the_ending": 1, "outer_planes_before_relaxing": "Te, Bi at 1.8 Å", "on_the_relaxed_bare_face": "each element's outermost atom lies at a depth of 0.0 Å for Te, 1.8 Å for Bi and 3.6 Å for Se", "hse06_gap_eV": 0.24, "r2scan_rvv10_gap_without_spin_orbit_coupling_eV": 0.54, "spin_orbit_coupling_included": true, "bare_ionisation_energy_eV": 5.41, "bare_electron_affinity_eV": 5.17}, "film": {"formula": "Mo", "space_group": "Im-3m", "lattice_lengths_A": [3.149, 3.149, 3.149], "face": "(111)", "cells_in_the_ending": 1, "outer_planes_before_relaxing": "Mo, Mo at 0.9 Å, Mo at 1.8 Å, Mo at 2.7 Å", "note": "The lattice lengths are the unstrained crystal's, and the bare levels the strained film's.", "bare_work_function_eV": 4.01}, "fit": "1 cell of Mo(111) on 1 of Bi₂Te₂Se(0001), with [1-10] along [1-210], in 16.1 Å² and 28 atoms; the film is strained by −3.3% and −3.3% in the plane and +3.1% along its normal", "values": {"electron_barrier_eV": null, "hole_barrier_eV": null, "work_of_separation_J_per_m2": 1.97, "shortest_distance_across_A": 2.79, "interface_dipole_eV": null}, "standard_errors": {"electron_barrier_eV": null, "hole_barrier_eV": null, "interface_dipole_eV": null}, "definitions": {"electron_barrier_eV": "The substrate's conduction edge less the Fermi level.", "hole_barrier_eV": "The Fermi level less the substrate's valence edge.", "work_of_separation_J_per_m2": "The energy to part the interface into two relaxed slabs, with the film still strained.", "shortest_distance_across_A": "The shortest distance between an atom of the substrate and one of the film.", "interface_dipole_eV": "How far joining raises the film's levels against the substrate's, from where a common vacuum level puts them.", "standard_errors": "Rough allowances for tied endings, a field in a slab, charge in r²SCAN's bands or a semimetal's gap on the k-mesh. They aren't statistical, and leave out the method's own error."}, "search": ["the learned potential PET-MAD, with D3's dispersion, relaxed 32 placings, and has a work of separation of 2.10 J/m² for this one", "Bi₂Te₂Se ends, before relaxing and in one cell of its face, in Te, Bi at 1.8 Å"], "other_endings": [], "bonding": "shortest distance across 2.79 Å (Mo–Te, the film's atom first); contacts within 1.17 times their covalent radii and 0.7 Å of both atoms' shortest: Mo–Te 43.6 per nm² at 2.79–3.26 Å, Mo–Bi 6.2 per nm² at 3.35 Å", "structure": {"cell_A": [[4.306, 0.0, 0.0], [-2.153, 3.729, 0.0], [0.0, 0.0, 53.76]], "symbols": "Te Bi Se Bi Te Te Bi Se Bi Te Te Bi Se Bi Te Mo Mo Mo Mo Mo Mo Mo Mo Mo Mo Mo Mo Mo", "substrate_atoms": 15, "positions_from_the_learned_potential_A": [[0.01, 0.0, 6.75], [2.16, 1.25, 8.5], [0.0, 2.49, 10.35], [4.31, 0.0, 12.19], [2.15, 1.24, 13.95], [0.0, 2.49, 17.05], [4.31, 0.0, 18.81], [2.15, 1.24, 20.66], [-0.0, 2.49, 22.51], [2.15, 3.73, 24.26], [2.15, 1.24, 27.37], [-0.0, 2.49, 29.13], [2.15, 3.73, 31.01], [2.14, 1.24, 32.76], [-0.02, 2.49, 34.77], [2.14, 1.24, 47.01], [-0.02, 2.49, 46.27], [2.14, 3.73, 45.45], [2.13, 1.24, 44.45], [-0.02, 2.49, 43.52], [4.28, 0.0, 42.6], [2.13, 1.25, 41.63], [-0.02, 2.49, 40.67], [4.29, 0.0, 39.74], [2.13, 1.24, 38.81], [-0.02, 2.49, 37.92], [4.29, 0.0, 36.98], [2.13, 1.24, 36.15]], "relaxed_positions_A": [[0.01, 0.0, 6.75], [2.16, 1.25, 8.5], [0.0, 2.49, 10.35], [4.31, 0.0, 12.19], [2.15, 1.24, 13.95], [0.0, 2.49, 17.05], [4.31, 0.0, 18.81], [2.15, 1.24, 20.66], [0.0, 2.49, 22.51], [2.15, 3.73, 24.26], [2.15, 1.24, 27.37], [0.0, 2.49, 29.13], [2.16, 3.73, 31.02], [2.12, 1.26, 32.85], [-0.04, 2.5, 34.94], [2.11, 1.26, 47.1], [-0.05, 2.5, 46.36], [2.11, 3.74, 45.54], [2.1, 1.26, 44.54], [-0.05, 2.5, 43.61], [4.26, 0.02, 42.69], [2.1, 1.26, 41.72], [-0.05, 2.5, 40.77], [4.26, 0.01, 39.84], [2.1, 1.26, 38.9], [-0.04, 2.5, 38.01], [4.26, 0.02, 37.04], [2.11, 1.26, 36.2]], "largest_force_eV_per_A": 0.028}, "notes_on_the_results": {"warnings": ["Spin–orbit coupling may close or invert Bi₂Te₂Se's gap, so its edges may be out by a few tenths of an eV.", "The Fermi level has reached r²SCAN's own conduction band, whose carriers hold it back, so the barriers are less sure. The edges are read just behind the relaxed atoms.", "The comparison with measurements had no search of the whole zone, and took every spin–orbit shift from r²SCAN, so it doesn't test how the edges of Bi₂Te₂Se are found here."], "why_null": "Values of electron_barrier_eV, hole_barrier_eV and interface_dipole_eV that aren't known to be sound are left out."}, "run_times": ["structure search with the learned potential PET-MAD and D3 (28 atoms): 126 s on 16 vCPUs (Intel Xeon).", "r²SCAN+rVV10 potentials and edges of a bulk crystal in our DFT code (5 atoms): 8 s on 16 vCPUs (AMD EPYC).", "HSE06 band edges of a bulk crystal in our DFT code (5 atoms): 10 s on 16 vCPUs (AMD EPYC).", "r²SCAN+rVV10 relaxation of a slab in our DFT code, 3 runs (13 to 28 atoms): 24 to 134 s each on 16 vCPUs (AMD EPYC, Intel Xeon).", "r²SCAN+rVV10 single point of a slab in our DFT code, 3 runs (13 to 28 atoms): 21 to 71 s each on 16 vCPUs (AMD EPYC).", "HSE06 band edges of Bi₂Te₂Se, at listed points and over the zone, in our DFT code (5 atoms): 17 s on 16 vCPUs (Intel Xeon).", "HSE06 band edges of Bi₂Te₂Se over the zone, without and with spin–orbit coupling, each started from r²SCAN, in our DFT code (5 atoms): 172 s on 16 vCPUs (Intel Xeon)."]}